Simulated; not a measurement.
{"material": "R-3m Bi₃Se₄(0001) on P6₃mc BeO(10-10)", "family": "metals on semiconductors and insulators", "design": {"substrate": "BeO", "film": "Bi3Se4", "fit": 1}, "method": "One abrupt interface between two stoichiometric slabs in vacuum, at 0 K, with the film strained to the substrate. Indices are on the axes of each space group's standard setting. Each crystal was relaxed beforehand in r²SCAN+rVV10 in VASP. The learned potential PET-MAD ranked its faces and endings, and with D3 chose the arrangement, and but for magnetic metals and some other magnets set the film's thinning and inner displacements and each slab's far face, which DFT holds as they are. r²SCAN+rVV10 in our DFT code (PAW, 480 eV, dipole correction) relaxed up to 6 Å on each side of the interface, and the same atoms of each slab alone, for up to three pairs of endings. The values are those of the pair with the highest work of separation less the cost of its two cuts, which is the potential's less what the bare slabs gain in DFT. Band edges are those of the unstrained bulk crystals in HSE06, plus any spin–orbit shift from r²SCAN in VASP, lined up by the atoms' potentials in each slab's middle, and followed to the interface along any field there.", "check_against_measurements": {"summary": "The barriers were compared with published measurements on 249 pairs, whatever face was measured and with a pair's two barriers related by its measured gap, and were 0.45 eV off for electrons and 0.53 for holes (root mean square), with the largest misses on wide gaps. Their differences between two substrates under one metal beat predicting none, though for electrons only narrowly without the gaps of over 5 eV, but those between two metals on one substrate didn't: they were 0.44 eV off against 0.38, though 70% of those measured at 0.2 eV or more had the right sign. The works were compared with those of 62 pairs, mostly from liquid drops on ceramics or glass and then raised by 28% (the median by which the solid metals' calculated surface energies exceed their liquids' measured surface tensions), and were 0.76 J/m² too high on average, most of all on nitrides, SiC and diamond, and their differences were worse than predicting none (1.04 against 0.54 J/m²). The dipole is unchecked. Where two metals' barriers were calculated to differ by 0.65 eV or more, the measured difference was typically a third of that, so a ranking of metals is the calculation's, and may not hold in real contacts. The 25 electron barriers that were calculated at 0.6 eV or less, with 1.5 eV or more for holes, were 0.5 eV too low on average. About a fifth of the library was added after this comparison: most of its magnets, ordered alloys and semimetals, every crystal of over 24 atoms, and those with Pr, Nd or a noble gas. Eleven electron barriers with those metals, seven of them Cr's, were then 0.77 eV off, or 0.43 without Cr on BN, which was 2.2 eV too low. Three more were stopped unfinished.", "properties": {"electron barrier": {"bar": "missed, with an error in a change of substrate of 0.63 eV, against a bar of 0.40 and 1.31 for predicting no change", "least_change_taken_as_resolved": "0.65 eV"}, "hole barrier": {"bar": "missed, with an error in a change of substrate of 0.80 eV, against a bar of 0.40 and 1.71 for predicting no change", "least_change_taken_as_resolved": "0.8 eV"}}, "failed": {"a barrier's change between two metals on one substrate": "an error of 0.44 eV, against a bar of 0.40 and 0.38 for predicting no change", "work of separation": "an error in a change of 1.04 J/m², against a bar of 0.45 and 0.54 for predicting no change"}}, "known_limit": "Against measurements of liquid metals on crystals with a gap, this method's works of separation did worse than predicting no change. They are those of ideal, clean faces, and can be many times the measured ones, above all on diamond, SiC and nitrides.", "warnings": ["Nothing tests how far the two crystals would react in time, or whether this interface could be grown. Other faces, endings or oxygen contents can give very different values."], "substrate": {"formula": "BeO", "space_group": "P6_3mc", "lattice_lengths_A": [2.689, 2.689, 4.366], "face": "(10-10)", "cells_in_the_ending": 1, "outer_planes_before_relaxing": "BeO, BeO at 0.8 Å, BeO at 2.3 Å", "on_the_relaxed_bare_face": "each element's outermost atom lies at a depth of 0.0 Å for O and 0.2 Å for Be", "hse06_gap_eV": 9.59, "r2scan_rvv10_gap_without_spin_orbit_coupling_eV": 8.51, "spin_orbit_coupling_included": false, "bare_ionisation_energy_eV": 8.47, "bare_electron_affinity_eV": -1.12}, "film": {"formula": "Bi3Se4", "space_group": "R-3m", "lattice_lengths_A": [4.327, 4.327, 37.874], "face": "(0001)", "cells_in_the_ending": 1, "outer_planes_before_relaxing": "Se, Bi at 1.4 Å", "on_the_relaxed_bare_face": "each element's outermost atom lies at a depth of 0.0 Å for Se and 1.4 Å for Bi", "note": "The lattice lengths are the unstrained crystal's, and the bare levels the strained film's.", "bare_work_function_eV": 4.61}, "fit": "6 cells of Bi₃Se₄(0001) on 8 of BeO(10-10), with [1-210] along [0001], in 93.9 Å² and 266 atoms; the film is strained by +0.9% and −4.3% in the plane and +3.0% along its normal", "values": {"electron_barrier_eV": 5.98, "hole_barrier_eV": 3.61, "work_of_separation_J_per_m2": 0.29, "shortest_distance_across_A": 2.89, "interface_dipole_eV": -0.25}, "standard_errors": {}, "definitions": {"electron_barrier_eV": "The substrate's conduction edge less the Fermi level.", "hole_barrier_eV": "The Fermi level less the substrate's valence edge.", "work_of_separation_J_per_m2": "The energy to part the interface into two relaxed slabs, with the film still strained.", "shortest_distance_across_A": "The shortest distance between an atom of the substrate and one of the film.", "interface_dipole_eV": "How far joining raises the film's levels against the substrate's, from where a common vacuum level puts them."}, "search": ["the learned potential PET-MAD, with D3's dispersion, relaxed 32 placings, and has a work of separation of 0.33 J/m² for this one", "BeO ends, before relaxing and in one cell of its face, in BeO, BeO at 0.8 Å, BeO at 2.3 Å", "Bi₃Se₄ ends, before relaxing and in one cell of its face, in Se, Bi at 1.4 Å"], "other_endings": [], "bonding": "shortest distance across 2.89 Å (Se–Be, the film's atom first); contacts within 1.17 times their covalent radii and 0.7 Å of both atoms' shortest: none", "structure": {"cell_A": [[0.0, 4.366, 0.0], [-21.51, 0.0, 0.0], [0.0, 0.0, 40.96]], "symbols": "Be O Be O Be O Be O Be O Be O Be O Be O Be O Be O Be O Be O Be O Be O Be O Be O Be O Be O Be O Be O Be O Be O Be O Be O Be O Be O Be O Be O Be O Be O Be O Be O Be O Be O Be O Be O Be O Be O Be O Be O Be O Be O Be O Be O Be O Be O Be O Be O Be O Be O Be O Be O Be O Be O Be O Be O Be O Be O Be O Be O Be O Be O Be O Be O Be O Be O Be O Be O Be O Be O Be O Be O Be O Be O Be O Be O Be O Be O Be O Be O Be O Be O Be O Be O Be O Be O Be O Be O Be O Be O Be O Be O Be O Be O Be O Be O Be O Be O Be O Be O Be O Be O Be O Be O Be O Be O Be O Be O Be O Be O Be O Be O Se Bi Se Bi Se Bi Se Se Bi Se Bi Se Bi Se Se Bi Se Bi Se Bi Se Se Bi Se Bi Se Bi Se Se Bi Se Bi Se Bi Se Se Bi Se Bi Se Bi Se", "substrate_atoms": 224, "positions_from_the_learned_potential_A": [[-16.13, 4.23, 6.88], [-16.13, 2.74, 6.66], [-17.48, 2.2, 7.3], [-17.48, 0.54, 7.36], [-17.48, 4.35, 8.98], [-17.48, 2.72, 8.95], [-16.13, 2.19, 9.71], [-16.13, 0.54, 9.71], [-16.13, 4.37, 11.27], [-16.13, 2.72, 11.27], [-17.48, 2.18, 12.04], [-17.48, 0.53, 12.04], [-17.48, 4.37, 13.6], [-17.48, 2.72, 13.6], [-16.13, 2.18, 14.37], [-16.13, 0.53, 14.37], [-16.13, 4.37, 15.92], [-16.13, 2.72, 15.92], [-17.48, 2.18, 16.7], [-17.48, 0.53, 16.7], [-17.48, 0.01, 18.26], [-17.48, 2.72, 18.26], [-18.82, 2.17, 18.98], [-18.82, 0.54, 19.02], [-16.13, 0.01, 20.65], [-16.13, 2.72, 20.61], [-17.48, 2.05, 21.09], [-17.48, 0.55, 21.29], [-13.44, 4.23, 6.88], [-13.44, 2.74, 6.66], [-14.79, 2.2, 7.3], [-14.79, 0.54, 7.36], [-14.79, 4.35, 8.98], [-14.79, 2.72, 8.95], [-13.44, 2.19, 9.71], [-13.44, 0.54, 9.71], [-13.44, 4.37, 11.27], [-13.44, 2.72, 11.27], [-14.79, 2.18, 12.04], [-14.79, 0.53, 12.04], [-14.79, 4.37, 13.6], [-14.79, 2.72, 13.6], [-13.44, 2.18, 14.37], [-13.44, 0.53, 14.37], [-13.44, 4.37, 15.92], [-13.44, 2.72, 15.92], [-14.79, 2.18, 16.7], [-14.79, 0.53, 16.7], [-14.79, 0.01, 18.25], [-14.79, 2.72, 18.26], [-16.13, 2.17, 18.98], [-16.13, 0.54, 19.02], [-13.44, 0.02, 20.66], [-13.44, 2.72, 20.61], [-14.79, 2.05, 21.07], [-14.79, 0.57, 21.32], [-10.76, 4.23, 6.88], [-10.76, 2.74, 6.66], [-12.1, 2.2, 7.3], [-12.1, 0.54, 7.36], [-12.1, 4.35, 8.98], [-12.1, 2.72, 8.95], [-10.76, 2.19, 9.71], [-10.75, 0.54, 9.71], [-10.75, 4.37, 11.27], [-10.75, 2.72, 11.27], [-12.1, 2.18, 12.04], [-12.1, 0.53, 12.04], [-12.1, 4.37, 13.6], [-12.1, 2.72, 13.6], [-10.75, 2.18, 14.37], [-10.75, 0.53, 14.37], [-10.75, 4.37, 15.92], [-10.75, 2.72, 15.92], [-12.1, 2.18, 16.7], [-12.1, 0.53, 16.7], [-12.1, 0.01, 18.25], [-12.1, 2.72, 18.26], [-13.44, 2.17, 18.97], [-13.44, 0.54, 19.02], [-10.76, 0.01, 20.66], [-10.76, 2.72, 20.6], [-12.1, 2.04, 21.07], [-12.1, 0.56, 21.32], [-8.07, 4.23, 6.88], [-8.07, 2.74, 6.66], [-9.41, 2.2, 7.3], [-9.41, 0.54, 7.36], [-9.41, 4.35, 8.98], [-9.41, 2.72, 8.95], [-8.07, 2.19, 9.71], [-8.07, 0.54, 9.71], [-8.07, 4.37, 11.27], [-8.07, 2.72, 11.27], [-9.41, 2.18, 12.04], [-9.41, 0.53, 12.04], [-9.41, 4.37, 13.6], [-9.41, 2.72, 13.6], [-8.07, 2.18, 14.37], [-8.07, 0.53, 14.37], [-8.07, 4.37, 15.92], [-8.07, 2.72, 15.92], [-9.41, 2.18, 16.7], [-9.41, 0.53, 16.7], [-9.41, 0.01, 18.25], [-9.41, 2.72, 18.26], [-10.75, 2.17, 18.97], [-10.76, 0.54, 19.02], [-8.07, 0.01, 20.65], [-8.07, 2.72, 20.61], [-9.41, 2.04, 21.07], [-9.41, 0.55, 21.31], [-5.38, 4.23, 6.88], [-5.38, 2.74, 6.66], [-6.72, 2.2, 7.3], [-6.72, 0.54, 7.36], [-6.72, 4.35, 8.98], [-6.72, 2.72, 8.95], [-5.38, 2.19, 9.71], [-5.38, 0.54, 9.71], [-5.38, 4.37, 11.27], [-5.38, 2.72, 11.27], [-6.72, 2.18, 12.04], [-6.72, 0.53, 12.04], [-6.72, 4.37, 13.6], [-6.72, 2.72, 13.6], [-5.38, 2.18, 14.37], [-5.38, 0.53, 14.37], [-5.38, 4.37, 15.92], [-5.38, 2.72, 15.92], [-6.72, 2.18, 16.7], [-6.72, 0.53, 16.7], [-6.72, 0.01, 18.25], [-6.72, 2.72, 18.26], [-8.07, 2.17, 18.97], [-8.07, 0.54, 19.02], [-5.37, 0.01, 20.65], [-5.38, 2.72, 20.61], [-6.72, 2.05, 21.07], [-6.72, 0.57, 21.3], [-2.69, 4.23, 6.88], [-2.69, 2.74, 6.66], [-4.03, 2.2, 7.3], [-4.04, 0.54, 7.36], [-4.03, 4.35, 8.98], [-4.03, 2.72, 8.95], [-2.69, 2.19, 9.71], [-2.69, 0.54, 9.71], [-2.69, 4.37, 11.27], [-2.69, 2.72, 11.27], [-4.03, 2.18, 12.04], [-4.03, 0.53, 12.04], [-4.03, 4.37, 13.6], [-4.03, 2.72, 13.6], [-2.69, 2.18, 14.37], [-2.69, 0.53, 14.37], [-2.69, 4.37, 15.92], [-2.69, 2.72, 15.92], [-4.03, 2.18, 16.7], [-4.03, 0.53, 16.7], [-4.03, 0.01, 18.25], [-4.03, 2.72, 18.26], [-5.38, 2.17, 18.97], [-5.38, 0.54, 19.02], [-2.69, 0.01, 20.66], [-2.69, 2.72, 20.6], [-4.03, 2.04, 21.08], [-4.04, 0.55, 21.31], [-0.0, 4.23, 6.88], [-0.0, 2.74, 6.66], [-1.35, 2.2, 7.3], [-1.35, 0.54, 7.36], [-1.34, 4.35, 8.98], [-1.35, 2.72, 8.95], [-0.0, 2.19, 9.71], [-0.0, 0.54, 9.71], [-0.0, 4.37, 11.27], [-0.0, 2.72, 11.27], [-1.34, 2.18, 12.04], [-1.34, 0.53, 12.04], [-1.34, 4.37, 13.6], [-1.34, 2.72, 13.6], [-0.0, 2.18, 14.37], [-0.0, 0.53, 14.37], [-0.0, 4.37, 15.92], [-0.0, 2.72, 15.92], [-1.34, 2.18, 16.7], [-1.34, 0.53, 16.7], [-1.35, 0.01, 18.25], [-1.34, 2.72, 18.26], [-2.69, 2.17, 18.97], [-2.69, 0.54, 19.02], [-0.0, 0.02, 20.66], [-0.0, 2.73, 20.6], [-1.34, 2.04, 21.07], [-1.34, 0.56, 21.32], [-18.82, 4.23, 6.88], [-18.82, 2.74, 6.66], [-20.17, 2.2, 7.3], [-20.17, 0.54, 7.36], [-20.17, 4.35, 8.98], [-20.17, 2.72, 8.95], [-18.82, 2.19, 9.71], [-18.82, 0.54, 9.71], [-18.82, 4.37, 11.27], [-18.82, 2.72, 11.27], [-20.17, 2.18, 12.04], [-20.17, 0.53, 12.04], [-20.17, 4.37, 13.6], [-20.17, 2.72, 13.6], [-18.82, 2.18, 14.37], [-18.82, 0.53, 14.37], [-18.82, 4.37, 15.92], [-18.82, 2.72, 15.92], [-20.17, 2.18, 16.7], [-20.17, 0.53, 16.7], [-20.17, 0.01, 18.25], [-20.16, 2.72, 18.26], [-21.51, 2.17, 18.97], [-0.0, 0.54, 19.02], [-18.82, 0.01, 20.65], [-18.82, 2.72, 20.61], [-20.17, 2.05, 21.07], [-20.17, 0.57, 21.32], [-17.75, 1.67, 34.3], [-18.91, 3.85, 32.86], [-20.04, 1.68, 30.82], [-21.17, 3.86, 29.14], [-18.74, 3.81, 27.47], [-19.87, 1.68, 25.45], [-21.04, 3.75, 24.01], [-14.16, 3.85, 34.3], [-15.32, 1.67, 32.86], [-16.46, 3.86, 30.82], [-17.59, 1.68, 29.14], [-15.16, 1.75, 27.47], [-16.26, 3.92, 25.44], [-17.43, 1.85, 24.02], [-10.58, 1.67, 34.3], [-11.74, 3.85, 32.86], [-12.87, 1.68, 30.82], [-14.0, 3.86, 29.14], [-11.56, 3.81, 27.47], [-12.71, 1.69, 25.46], [-13.87, 3.76, 24.01], [-6.99, 3.85, 34.3], [-8.15, 1.67, 32.86], [-9.29, 3.86, 30.82], [-10.42, 1.68, 29.14], [-7.98, 1.72, 27.47], [-9.1, 3.86, 25.44], [-10.3, 1.78, 24.04], [-3.41, 1.67, 34.3], [-4.57, 3.85, 32.86], [-5.7, 1.68, 30.82], [-6.83, 3.86, 29.14], [-4.41, 3.79, 27.47], [-5.53, 1.65, 25.44], [-6.69, 3.72, 23.99], [-21.33, 3.85, 34.3], [-0.98, 1.67, 32.86], [-2.12, 3.86, 30.82], [-3.25, 1.68, 29.14], [-0.8, 1.73, 27.47], [-1.93, 3.87, 25.46], [-3.1, 1.79, 24.03]], "relaxed_positions_A": [[-16.13, 4.23, 6.88], [-16.13, 2.74, 6.66], [-17.48, 2.2, 7.3], [-17.48, 0.54, 7.36], [-17.48, 4.35, 8.98], [-17.48, 2.72, 8.95], [-16.13, 2.19, 9.71], [-16.13, 0.54, 9.71], [-16.13, 4.37, 11.27], [-16.13, 2.72, 11.27], [-17.48, 2.18, 12.04], [-17.48, 0.53, 12.04], [-17.48, 4.37, 13.6], [-17.48, 2.72, 13.6], [-16.13, 2.18, 14.37], [-16.13, 0.53, 14.37], [-16.13, 4.37, 15.92], [-16.13, 2.72, 15.92], [-17.48, 2.18, 16.7], [-17.48, 0.53, 16.7], [-17.48, 0.01, 18.27], [-17.48, 2.72, 18.26], [-18.82, 2.17, 19.0], [-18.82, 0.54, 19.01], [-16.13, 0.01, 20.67], [-16.13, 2.72, 20.63], [-17.48, 2.05, 21.16], [-17.48, 0.55, 21.29], [-13.44, 4.23, 6.88], [-13.44, 2.74, 6.66], [-14.79, 2.2, 7.3], [-14.79, 0.54, 7.36], [-14.79, 4.35, 8.98], [-14.79, 2.72, 8.95], [-13.44, 2.19, 9.71], [-13.44, 0.54, 9.71], [-13.44, 4.37, 11.27], [-13.44, 2.72, 11.27], [-14.79, 2.18, 12.04], [-14.79, 0.53, 12.04], [-14.79, 4.37, 13.6], [-14.79, 2.72, 13.6], [-13.44, 2.18, 14.37], [-13.44, 0.53, 14.37], [-13.44, 4.37, 15.92], [-13.44, 2.72, 15.92], [-14.79, 2.18, 16.7], [-14.79, 0.53, 16.7], [-14.79, 0.01, 18.27], [-14.79, 2.72, 18.26], [-16.13, 2.17, 19.0], [-16.13, 0.54, 19.01], [-13.44, 0.02, 20.68], [-13.44, 2.72, 20.61], [-14.79, 2.06, 21.12], [-14.79, 0.57, 21.31], [-10.76, 4.23, 6.88], [-10.76, 2.74, 6.66], [-12.1, 2.2, 7.3], [-12.1, 0.54, 7.36], [-12.1, 4.35, 8.98], [-12.1, 2.72, 8.95], [-10.76, 2.19, 9.71], [-10.75, 0.54, 9.71], [-10.75, 4.37, 11.27], [-10.75, 2.72, 11.27], [-12.1, 2.18, 12.04], [-12.1, 0.53, 12.04], [-12.1, 4.37, 13.6], [-12.1, 2.72, 13.6], [-10.75, 2.18, 14.37], [-10.75, 0.53, 14.37], [-10.75, 4.37, 15.92], [-10.75, 2.72, 15.92], [-12.1, 2.18, 16.7], [-12.1, 0.53, 16.7], [-12.1, 0.01, 18.27], [-12.1, 2.72, 18.26], [-13.44, 2.17, 18.99], [-13.44, 0.54, 19.02], [-10.76, 0.01, 20.68], [-10.76, 2.72, 20.61], [-12.1, 2.05, 21.11], [-12.1, 0.56, 21.32], [-8.07, 4.23, 6.88], [-8.07, 2.74, 6.66], [-9.41, 2.2, 7.3], [-9.41, 0.54, 7.36], [-9.41, 4.35, 8.98], [-9.41, 2.72, 8.95], [-8.07, 2.19, 9.71], [-8.07, 0.54, 9.71], [-8.07, 4.37, 11.27], [-8.07, 2.72, 11.27], [-9.41, 2.18, 12.04], [-9.41, 0.53, 12.04], [-9.41, 4.37, 13.6], [-9.41, 2.72, 13.6], [-8.07, 2.18, 14.37], [-8.07, 0.53, 14.37], [-8.07, 4.37, 15.92], [-8.07, 2.72, 15.92], [-9.41, 2.18, 16.7], [-9.41, 0.53, 16.7], [-9.41, 0.01, 18.27], [-9.41, 2.72, 18.26], [-10.75, 2.17, 18.99], [-10.76, 0.54, 19.02], [-8.07, 0.02, 20.67], [-8.07, 2.72, 20.62], [-9.41, 2.05, 21.13], [-9.41, 0.55, 21.3], [-5.38, 4.23, 6.88], [-5.38, 2.74, 6.66], [-6.72, 2.2, 7.3], [-6.72, 0.54, 7.36], [-6.72, 4.35, 8.98], [-6.72, 2.72, 8.95], [-5.38, 2.19, 9.71], [-5.38, 0.54, 9.71], [-5.38, 4.37, 11.27], [-5.38, 2.72, 11.27], [-6.72, 2.18, 12.04], [-6.72, 0.53, 12.04], [-6.72, 4.37, 13.6], [-6.72, 2.72, 13.6], [-5.38, 2.18, 14.37], [-5.38, 0.53, 14.37], [-5.38, 4.37, 15.92], [-5.38, 2.72, 15.92], [-6.72, 2.18, 16.7], [-6.72, 0.53, 16.7], [-6.72, 0.01, 18.26], [-6.72, 2.72, 18.26], [-8.07, 2.17, 19.0], [-8.07, 0.54, 19.01], [-5.38, 0.02, 20.67], [-5.37, 2.72, 20.63], [-6.72, 2.07, 21.13], [-6.72, 0.58, 21.29], [-2.69, 4.23, 6.88], [-2.69, 2.74, 6.66], [-4.03, 2.2, 7.3], [-4.04, 0.54, 7.36], [-4.03, 4.35, 8.98], [-4.03, 2.72, 8.95], [-2.69, 2.19, 9.71], [-2.69, 0.54, 9.71], [-2.69, 4.37, 11.27], [-2.69, 2.72, 11.27], [-4.03, 2.18, 12.04], [-4.03, 0.53, 12.04], [-4.03, 4.37, 13.6], [-4.03, 2.72, 13.6], [-2.69, 2.18, 14.37], [-2.69, 0.53, 14.37], [-2.69, 4.37, 15.92], [-2.69, 2.72, 15.92], [-4.03, 2.18, 16.7], [-4.03, 0.53, 16.7], [-4.03, 0.01, 18.27], [-4.03, 2.72, 18.26], [-5.38, 2.17, 19.0], [-5.38, 0.54, 19.01], [-2.69, 0.01, 20.68], [-2.69, 2.72, 20.61], [-4.03, 2.05, 21.14], [-4.04, 0.55, 21.3], [-0.0, 4.23, 6.88], [-0.0, 2.74, 6.66], [-1.35, 2.2, 7.3], [-1.35, 0.54, 7.36], [-1.34, 4.35, 8.98], [-1.35, 2.72, 8.95], [-0.0, 2.19, 9.71], [0.0, 0.54, 9.71], [0.0, 4.37, 11.27], [0.0, 2.72, 11.27], [-1.34, 2.18, 12.04], [-1.34, 0.53, 12.04], [-1.34, 4.37, 13.6], [-1.34, 2.72, 13.6], [0.0, 2.18, 14.37], [0.0, 0.53, 14.37], [0.0, 4.37, 15.92], [0.0, 2.72, 15.92], [-1.34, 2.18, 16.7], [-1.34, 0.53, 16.7], [-1.34, 0.01, 18.27], [-1.34, 2.72, 18.26], [-2.69, 2.17, 18.99], [-2.69, 0.54, 19.02], [-0.0, 0.02, 20.68], [-0.0, 2.72, 20.61], [-1.34, 2.05, 21.11], [-1.34, 0.56, 21.32], [-18.82, 4.23, 6.88], [-18.82, 2.74, 6.66], [-20.17, 2.2, 7.3], [-20.17, 0.54, 7.36], [-20.17, 4.35, 8.98], [-20.17, 2.72, 8.95], [-18.82, 2.19, 9.71], [-18.82, 0.54, 9.71], [-18.82, 4.37, 11.27], [-18.82, 2.72, 11.27], [-20.17, 2.18, 12.04], [-20.17, 0.53, 12.04], [-20.17, 4.37, 13.6], [-20.17, 2.72, 13.6], [-18.82, 2.18, 14.37], [-18.82, 0.53, 14.37], [-18.82, 4.37, 15.92], [-18.82, 2.72, 15.92], [-20.17, 2.18, 16.7], [-20.17, 0.53, 16.7], [-20.17, 0.01, 18.27], [-20.16, 2.72, 18.26], [-21.51, 2.17, 18.99], [-0.0, 0.54, 19.02], [-18.82, 0.01, 20.67], [-18.82, 2.72, 20.62], [-20.17, 2.06, 21.11], [-20.16, 0.57, 21.3], [-17.73, 1.66, 34.32], [-18.88, 3.85, 32.87], [-20.02, 1.67, 30.84], [-21.15, 3.85, 29.16], [-18.77, 3.74, 27.48], [-19.82, 1.72, 25.51], [-21.07, 3.67, 24.05], [-14.14, 3.84, 34.32], [-15.3, 1.66, 32.87], [-16.43, 3.85, 30.84], [-17.56, 1.67, 29.16], [-15.19, 1.81, 27.48], [-16.21, 3.85, 25.5], [-17.47, 1.9, 24.05], [-10.56, 1.66, 34.32], [-11.71, 3.85, 32.87], [-12.85, 1.67, 30.84], [-13.98, 3.85, 29.16], [-11.59, 3.73, 27.48], [-12.66, 1.71, 25.53], [-13.88, 3.66, 24.04], [-6.97, 3.84, 34.32], [-8.13, 1.66, 32.87], [-9.26, 3.85, 30.84], [-10.4, 1.67, 29.16], [-8.01, 1.77, 27.49], [-9.04, 3.8, 25.49], [-10.31, 1.83, 24.07], [-3.39, 1.66, 34.32], [-4.54, 3.85, 32.87], [-5.68, 1.67, 30.84], [-6.81, 3.85, 29.16], [-4.44, 3.71, 27.48], [-5.48, 1.68, 25.52], [-6.71, 3.6, 24.02], [-21.31, 3.84, 34.32], [-0.96, 1.66, 32.87], [-2.1, 3.85, 30.84], [-3.23, 1.67, 29.16], [-0.84, 1.79, 27.48], [-1.89, 3.82, 25.51], [-3.13, 1.85, 24.06]], "largest_force_eV_per_A": 0.071}, "run_times": ["structure search with the learned potential PET-MAD and D3 (266 atoms): 798 s on 16 vCPUs (AMD EPYC).", "r²SCAN+rVV10 potentials and edges of a bulk crystal in our DFT code (4 atoms): 3 s on 16 vCPUs (AMD EPYC).", "HSE06 band edges of a bulk crystal in our DFT code (4 atoms): 4 s on 16 vCPUs (AMD EPYC).", "r²SCAN+rVV10 relaxation of a slab in our DFT code, 3 runs (42 to 266 atoms): 155 to 1,252 s each on 16 vCPUs (AMD EPYC).", "r²SCAN+rVV10 single point of a slab in our DFT code, 3 runs (42 to 266 atoms): 49 to 581 s each on 16 vCPUs (AMD EPYC)."]}